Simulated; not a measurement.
{"material": "Cmc2₁ Bi₂SiO₅(100) on I4₁/amd In₂S₃(001)", "family": "junctions of semiconductors and insulators", "design": {"substrate": "In2S3", "film": "Bi2SiO5", "fit": 1}, "method": "One abrupt interface between two stoichiometric slabs in vacuum, at 0 K, with the film strained to the substrate. Indices are on the axes of each space group's standard setting. Each crystal was relaxed beforehand in r²SCAN+rVV10 in VASP. The learned potential PET-MAD ranked its faces and endings, and with D3 chose the arrangement, and but for magnetic metals and some other magnets set the film's thinning and inner displacements and each slab's far face, which DFT holds as they are. r²SCAN+rVV10 in our DFT code (PAW, 480 eV, dipole correction) relaxed up to 6 Å on each side of the interface, and the same atoms of each slab alone, for up to three pairs of endings. The values are those of the pair with the highest work of separation less the cost of its two cuts, which is the potential's less what the bare slabs gain in DFT. Band edges are those of the unstrained bulk crystals in HSE06, plus any spin–orbit shift, lined up by the atoms' potentials in each slab's middle, and followed to the interface along any field there. The spin–orbit shifts of Bi₂SiO₅ are HSE06's own, on that build. They're how far the whole zone's edges move, against the mean potential, when the coupling is turned on. The spin–orbit shifts of In₂S₃ are from r²SCAN in VASP. For In₂S₃, VASP's first run ended with a residual of over 0.02 in its density, so the shifts are a second's, which left the kinetic energy's density unmixed.", "check_against_measurements": {"summary": "The valence offsets were compared with published measurements on 103 pairs, whatever face was measured, and the conduction offsets on 40, many of them derived from measured gaps. They were 0.91 and 0.93 eV off (root mean square). Half of the valence offsets were within 0.38 eV, but 19 missed by over 1 eV, and the worst by 3.9 eV. Sorted afterwards, those with a face that is said to be made neutral by a partly filled plane, or with a warning of a field, did no better than predicting no change, and those with a gap of over 6 eV were about 1.2 eV off. The work and the dipole are unchecked. About a fifth of the library was added after this comparison: most of its magnets, ordered alloys and semimetals, every crystal of over 24 atoms, and those with Pr, Nd or a noble gas.", "properties": {"valence offset": {"bar": "missed, with a mean error in a change of 0.92 eV, against a bar of 0.35 and 1.76 for predicting no change", "least_change_taken_as_resolved": "0.95 eV"}, "conduction offset": {"bar": "missed, with a mean error in a change of 0.70 eV, against a bar of 0.35 and 1.42 for predicting no change", "least_change_taken_as_resolved": "0.95 eV"}}}, "known_limit": "Our DFT code often warns that a k-mesh, which is shifted off Γ, lacks the crystal's symmetry. For 107 bulk crystals with that warning, the HSE06 gaps were within 0.1 eV of VASP's. Its effect on the slabs is untested.", "warnings": ["Only those faces of In₂S₃ that have small cells were tried, so it may have one of lower energy.", "Nothing tests how far the two crystals would react in time, or whether this interface could be grown. Other faces, endings or oxygen contents can give very different values."], "caution": "Some of these results are doubtful; see the notes after them.", "substrate": {"formula": "In2S3", "space_group": "I4_1/amd", "lattice_lengths_A": [7.643, 7.643, 32.488], "face": "(001)", "cells_in_the_ending": 1, "outer_planes_before_relaxing": "In₂S₄, In at 1.3 Å, In₂S₄ at 2.8 Å", "on_the_relaxed_bare_face": "each element's outermost atom lies at a depth of 0.0 Å for S and 0.5 Å for In", "hse06_gap_eV": 1.93, "r2scan_rvv10_gap_without_spin_orbit_coupling_eV": 1.45, "spin_orbit_coupling_included": true, "bare_ionisation_energy_eV": 6.73, "bare_electron_affinity_eV": 4.8}, "film": {"formula": "Bi2SiO5", "space_group": "Cmc2_1", "lattice_lengths_A": [15.134, 5.467, 5.31], "face": "(100)", "cells_in_the_ending": 1, "outer_planes_before_relaxing": "O₂, Bi₂ at 1.3 Å, O₂ at 2.4 Å (the cut goes through a plane of O₄, and leaves it partly filled, with O₂)", "on_the_relaxed_bare_face": "each element's outermost atom lies at a depth of 0.0 Å for O, 0.1 Å for Bi and 3.5 Å for Si", "note": "The lattice lengths are the unstrained crystal's, and the bare levels the strained film's.", "hse06_gap_eV": 3.65, "r2scan_rvv10_gap_without_spin_orbit_coupling_eV": 3.26, "spin_orbit_coupling_included": true, "bare_ionisation_energy_eV": 6.61, "bare_electron_affinity_eV": 2.96}, "fit": "2 cells of Bi₂SiO₅(100) on 1 of In₂S₃(001), with [011] along [010], in 58.4 Å² and 156 atoms; the film is strained by +1.8% and −1.1% in the plane and +0.4% along its normal", "values": {"valence_offset_eV": -0.92, "conduction_offset_eV": 0.8, "work_of_separation_J_per_m2": 0.69, "shortest_distance_across_A": 2.17, "interface_dipole_eV": -1.04, "alignment": "straddling (type I), with the lower conduction edge in In₂S₃ and the higher valence edge in In₂S₃"}, "standard_errors": {}, "definitions": {"valence_offset_eV": "The film's valence edge less the substrate's.", "conduction_offset_eV": "The film's conduction edge less the substrate's.", "work_of_separation_J_per_m2": "The energy to part the interface into two relaxed slabs, with the film still strained.", "shortest_distance_across_A": "The shortest distance between an atom of the substrate and one of the film.", "interface_dipole_eV": "How far joining raises the film's levels against the substrate's, from where a common vacuum level puts them."}, "search": ["the learned potential PET-MAD, with D3's dispersion, relaxed 32 placings, and has a work of separation of 0.66 J/m² for this one", "In₂S₃ ends, before relaxing and in one cell of its face, in In₂S₄, In at 1.3 Å, In₂S₄ at 2.8 Å", "Bi₂SiO₅ ends, before relaxing and in one cell of its face, in O₂, Bi₂ at 1.3 Å, O₂ at 2.4 Å (the cut goes through a plane of O₄, and leaves it partly filled, with O₂)"], "other_endings": [], "bonding": "shortest distance across 2.17 Å (O–In, the film's atom first); contacts within 1.17 times their covalent radii and 0.7 Å of both atoms' shortest: O–In 3.4 per nm² at 2.17–2.26 Å, Bi–S 1.7 per nm² at 2.72 Å", "structure": {"cell_A": [[7.643, 0.0, 0.0], [0.0, 7.643, 0.0], [0.0, 0.0, 60.48]], "symbols": "S S In In S S In S S In In S S In S S In In S S S S In In S S In S S In In S S In S S In In S S S S In In S S In S S In In S S In S S In In S S O O Bi Bi O O Si Si O O O O Bi Bi O O O O Bi Bi O O Si Si O O O O Bi Bi O O O O Bi Bi O O Si Si O O O O Bi Bi O O O O Bi Bi O O Si Si O O O O Bi Bi O O O O Bi Bi O O Si Si O O O O Bi Bi O O O O Bi Bi O O Si Si O O O O Bi Bi O O", "substrate_atoms": 60, "positions_from_the_learned_potential_A": [[2.12, 3.82, 6.97], [5.52, 3.82, 6.98], [3.82, 5.73, 7.53], [3.82, 1.91, 7.54], [5.58, 7.64, 7.41], [2.06, 7.64, 7.41], [7.64, 3.82, 8.3], [3.82, 5.84, 10.06], [3.82, 1.8, 10.06], [5.81, 0.0, 9.95], [1.83, 7.64, 9.95], [0.0, 1.9, 9.96], [7.64, 5.74, 9.95], [3.82, 3.82, 11.44], [5.8, 0.0, 12.51], [1.84, 0.0, 12.51], [0.0, 1.76, 12.64], [0.0, 5.88, 12.64], [1.74, 3.82, 12.78], [5.9, 3.82, 12.78], [7.64, 2.08, 15.26], [7.64, 5.56, 15.26], [2.06, 3.82, 15.41], [5.58, 3.82, 15.41], [3.82, 5.66, 15.54], [3.82, 1.98, 15.54], [0.0, 0.0, 16.61], [1.96, 3.82, 18.06], [5.68, 3.82, 18.06], [3.82, 5.73, 18.08], [3.82, 1.91, 18.08], [5.68, 7.64, 18.11], [1.96, 7.64, 18.11], [0.0, 3.82, 19.56], [3.82, 5.8, 20.63], [3.82, 1.84, 20.63], [5.58, 0.0, 20.76], [2.06, 0.0, 20.76], [0.0, 1.74, 20.91], [0.0, 5.9, 20.91], [5.9, 7.64, 23.38], [1.74, 7.64, 23.38], [7.64, 2.06, 23.53], [7.64, 5.58, 23.53], [1.84, 3.82, 23.66], [5.8, 3.82, 23.66], [3.81, 7.62, 24.75], [0.06, 1.95, 26.19], [7.62, 5.68, 26.18], [1.89, 3.89, 26.21], [5.73, 3.76, 26.17], [3.84, 5.66, 26.26], [3.76, 2.0, 26.19], [0.09, 7.62, 27.72], [1.99, 3.95, 28.84], [5.71, 3.68, 28.66], [4.01, 5.54, 28.95], [3.67, 2.03, 28.83], [5.48, 0.06, 28.86], [2.12, 7.58, 29.07], [6.66, 6.85, 53.5], [1.65, 0.39, 53.51], [7.56, 0.77, 52.5], [3.21, 1.3, 52.5], [5.49, 5.85, 51.08], [4.47, 3.05, 51.08], [5.4, 2.4, 49.93], [4.84, 6.78, 49.93], [3.18, 6.66, 50.12], [5.28, 0.73, 50.12], [4.92, 2.78, 48.44], [5.22, 6.3, 48.44], [3.32, 1.11, 47.41], [7.38, 0.87, 47.41], [1.48, 0.86, 46.14], [7.12, 6.68, 46.14], [5.22, 0.95, 46.11], [3.39, 6.59, 46.11], [5.47, 2.79, 44.83], [5.24, 6.84, 44.84], [3.42, 0.39, 43.72], [6.66, 0.97, 43.72], [7.31, 0.49, 42.33], [2.93, 1.04, 42.33], [5.09, 4.76, 42.33], [3.39, 2.64, 42.33], [6.66, 0.97, 40.93], [3.42, 0.4, 40.93], [5.23, 6.84, 39.82], [5.47, 2.78, 39.82], [3.39, 6.59, 38.54], [5.21, 0.95, 38.55], [7.13, 6.68, 38.51], [1.48, 0.86, 38.51], [7.38, 0.87, 37.23], [3.33, 1.11, 37.24], [5.29, 6.35, 36.18], [4.78, 2.85, 36.11], [5.37, 2.44, 34.67], [4.82, 6.82, 34.72], [3.2, 6.53, 34.58], [5.08, 0.81, 34.47], [4.74, 3.27, 33.41], [5.57, 6.13, 33.48], [1.07, 0.45, 31.97], [5.37, 0.35, 31.57], [6.98, 1.64, 31.83], [7.14, 6.62, 31.22], [2.84, 3.03, 53.5], [5.47, 4.22, 53.51], [3.74, 4.59, 52.5], [7.03, 5.12, 52.5], [1.67, 2.03, 51.08], [0.65, 6.87, 51.08], [1.58, 6.22, 49.93], [1.02, 2.96, 49.93], [7.0, 2.84, 50.12], [1.46, 4.56, 50.12], [1.1, 6.6, 48.44], [1.4, 2.48, 48.44], [7.15, 4.93, 47.41], [3.55, 4.7, 47.41], [5.3, 4.68, 46.14], [3.3, 2.86, 46.14], [1.39, 4.77, 46.11], [7.21, 2.77, 46.11], [1.65, 6.61, 44.83], [1.42, 3.02, 44.84], [7.24, 4.22, 43.72], [2.84, 4.79, 43.72], [3.49, 4.32, 42.33], [6.76, 4.86, 42.33], [1.27, 0.94, 42.33], [7.21, 6.47, 42.33], [2.84, 4.79, 40.93], [7.24, 4.23, 40.93], [1.41, 3.02, 39.82], [1.64, 6.61, 39.82], [7.21, 2.77, 38.54], [1.39, 4.77, 38.55], [3.3, 2.86, 38.51], [5.3, 4.68, 38.51], [3.56, 4.7, 37.23], [7.15, 4.93, 37.24], [1.44, 2.36, 36.15], [1.14, 6.58, 36.31], [1.6, 6.19, 34.81], [0.99, 2.94, 34.71], [6.98, 2.78, 34.64], [1.38, 4.55, 34.62], [0.71, 6.94, 33.71], [1.71, 2.25, 33.44], [6.42, 4.81, 32.05], [3.09, 3.68, 32.11], [4.53, 5.16, 31.11], [3.74, 2.07, 30.99]], "relaxed_positions_A": [[2.12, 3.82, 6.97], [5.52, 3.82, 6.98], [3.82, 5.73, 7.53], [3.82, 1.91, 7.54], [5.58, 7.64, 7.41], [2.06, 7.64, 7.41], [7.64, 3.82, 8.3], [3.82, 5.84, 10.06], [3.82, 1.8, 10.06], [5.81, 0.0, 9.95], [1.83, 7.64, 9.95], [0.0, 1.9, 9.96], [7.64, 5.74, 9.95], [3.82, 3.82, 11.44], [5.8, 0.0, 12.51], [1.84, 0.0, 12.51], [0.0, 1.76, 12.64], [0.0, 5.88, 12.64], [1.74, 3.82, 12.78], [5.9, 3.82, 12.78], [7.64, 2.08, 15.26], [7.64, 5.56, 15.26], [2.06, 3.82, 15.41], [5.58, 3.82, 15.41], [3.82, 5.66, 15.54], [3.82, 1.98, 15.54], [0.0, 0.0, 16.61], [1.96, 3.82, 18.06], [5.68, 3.82, 18.06], [3.82, 5.73, 18.08], [3.82, 1.91, 18.08], [5.68, 7.64, 18.11], [1.96, 7.64, 18.11], [0.0, 3.82, 19.56], [3.82, 5.8, 20.63], [3.82, 1.84, 20.63], [5.58, 0.0, 20.76], [2.06, 0.0, 20.76], [0.0, 1.74, 20.91], [0.0, 5.9, 20.91], [5.9, 7.64, 23.38], [1.74, 7.64, 23.38], [7.64, 2.06, 23.53], [7.64, 5.58, 23.53], [1.84, 3.82, 23.66], [5.8, 3.82, 23.66], [3.81, 7.62, 24.75], [0.05, 1.95, 26.19], [7.62, 5.69, 26.18], [1.88, 3.89, 26.21], [5.74, 3.76, 26.18], [3.84, 5.65, 26.26], [3.76, 2.0, 26.2], [0.1, 7.62, 27.73], [2.0, 3.94, 28.85], [5.71, 3.7, 28.68], [4.01, 5.55, 28.96], [3.69, 2.03, 28.83], [5.49, 0.07, 28.88], [2.14, 7.58, 29.08], [6.65, 6.84, 53.49], [1.64, 0.39, 53.5], [7.55, 0.76, 52.49], [3.2, 1.29, 52.49], [5.48, 5.84, 51.07], [4.46, 3.04, 51.07], [5.39, 2.39, 49.92], [4.83, 6.77, 49.92], [3.17, 6.65, 50.11], [5.27, 0.73, 50.11], [4.91, 2.77, 48.43], [5.21, 6.3, 48.43], [3.31, 1.1, 47.4], [7.37, 0.87, 47.4], [1.47, 0.85, 46.13], [7.11, 6.67, 46.13], [5.21, 0.94, 46.1], [3.38, 6.58, 46.1], [5.46, 2.78, 44.82], [5.23, 6.83, 44.83], [3.41, 0.39, 43.71], [6.65, 0.96, 43.71], [7.3, 0.49, 42.32], [2.92, 1.03, 42.31], [5.08, 4.76, 42.32], [3.38, 2.64, 42.32], [6.65, 0.96, 40.92], [3.41, 0.4, 40.92], [5.22, 6.83, 39.81], [5.46, 2.78, 39.81], [3.38, 6.58, 38.53], [5.2, 0.94, 38.53], [7.12, 6.67, 38.5], [1.47, 0.85, 38.5], [7.37, 0.87, 37.22], [3.32, 1.1, 37.23], [5.28, 6.35, 36.19], [4.79, 2.85, 36.12], [5.37, 2.44, 34.67], [4.82, 6.82, 34.73], [3.2, 6.52, 34.58], [5.08, 0.81, 34.48], [4.73, 3.26, 33.42], [5.57, 6.12, 33.5], [1.05, 0.45, 31.97], [5.34, 0.36, 31.58], [6.95, 1.63, 31.86], [7.13, 6.62, 31.22], [2.83, 3.02, 53.49], [5.46, 4.21, 53.5], [3.73, 4.59, 52.49], [7.02, 5.11, 52.49], [1.66, 2.02, 51.07], [0.64, 6.86, 51.07], [1.57, 6.21, 49.92], [1.01, 2.95, 49.92], [6.99, 2.83, 50.11], [1.45, 4.55, 50.11], [1.09, 6.59, 48.43], [1.39, 2.48, 48.43], [7.14, 4.92, 47.4], [3.55, 4.69, 47.4], [5.29, 4.67, 46.13], [3.29, 2.85, 46.13], [1.38, 4.76, 46.1], [7.2, 2.76, 46.1], [1.64, 6.6, 44.82], [1.41, 3.01, 44.83], [7.23, 4.21, 43.71], [2.83, 4.78, 43.71], [3.48, 4.31, 42.32], [6.75, 4.86, 42.31], [1.26, 0.93, 42.32], [7.2, 6.46, 42.32], [2.83, 4.78, 40.92], [7.23, 4.22, 40.92], [1.4, 3.01, 39.81], [1.63, 6.6, 39.81], [7.2, 2.76, 38.53], [1.38, 4.76, 38.53], [3.29, 2.85, 38.5], [5.29, 4.67, 38.5], [3.55, 4.69, 37.22], [7.14, 4.92, 37.23], [1.44, 2.37, 36.15], [1.14, 6.58, 36.31], [1.6, 6.19, 34.81], [0.99, 2.94, 34.71], [6.98, 2.78, 34.64], [1.38, 4.55, 34.61], [0.71, 6.94, 33.71], [1.71, 2.25, 33.44], [6.42, 4.81, 32.05], [3.09, 3.68, 32.11], [4.52, 5.16, 31.12], [3.77, 2.08, 30.99]], "largest_force_eV_per_A": 0.05}, "notes_on_the_results": {"warnings": ["Bi₂SiO₅'s bare levels, and so the dipole, are those of its partly filled plane, and may be far from a real surface's. So may the line-up, where the crystals hardly bond.", "The joined cell has rearranged, moving an atom of O in Bi₂SiO₅ by 2.5 Å, and another search could end elsewhere.", "Alone, the slab of Bi₂SiO₅ has rearranged, moving an atom of O by 2.6 Å, much as in the joined cell. Its bare levels are that slab's, and the work is measured against it.", "The comparison with measurements had no search of the whole zone, and took every spin–orbit shift from r²SCAN, so it doesn't test how the edges of Bi₂SiO₅ are found here."]}, "run_times": ["structure search with the learned potential PET-MAD and D3 (156 atoms): 447 s on 16 vCPUs (AMD EPYC).", "r²SCAN+rVV10 potentials and edges of a bulk crystal in our DFT code, 2 runs (16 to 40 atoms): 6 to 16 s each on 16 vCPUs (AMD EPYC).", "HSE06 band edges of a bulk crystal in our DFT code (40 atoms): 16 s on 60 vCPUs (AMD EPYC).", "HSE06 band edges of a bulk crystal in our DFT code (16 atoms): 21 s on 16 vCPUs (AMD EPYC).", "r²SCAN+rVV10 relaxation of a slab in our DFT code, 3 runs (60 to 156 atoms): 66 to 207 s each on 16 vCPUs (Intel Xeon).", "r²SCAN+rVV10 single point of a slab in our DFT code, 3 runs (60 to 156 atoms): 48 to 336 s each on 16 vCPUs (Intel Xeon).", "HSE06 band edges of In₂S₃, at listed points and over the zone, in our DFT code (40 atoms): 47 s on 16 vCPUs (AMD EPYC).", "HSE06 band edges of Bi₂SiO₅, at listed points and over the zone, in our DFT code (16 atoms): 19 s on 16 vCPUs (AMD EPYC).", "HSE06 band edges of Bi₂SiO₅ over the zone, without and with spin–orbit coupling, each started from r²SCAN, in our DFT code (16 atoms): 125 s on 16 vCPUs (Intel Xeon)."]}